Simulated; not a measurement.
{"reaction": "ZnCl2 + SiH2Cl2 → Zn(SiHCl2)Cl + HCl", "what": "Silylation in the gas: the SiHCl2 of SiH2Cl2 takes the place of Cl on Zn, and that leaves with its H.", "about": "One reaction of two uncharged molecules in the gas. The first is a precursor for atomic layer or chemical vapour deposition, a fragment of one or the product of its earlier exchanges, and the other a co-reactant, etchant, by-product or radical that it may meet. Such reactions run where doses overlap, and are only analogues of those on a surface. The reaction was listed by rule, so the same pair may react faster in another way, and its molecules may never have been made. Each is taken as a monomer, though some, such as BH3 and many of Al's, dimerise. Formulas show which atoms are joined, and no multiple bonds.", "method": {"program": "PySCF 2.15.1, in Gaussian basis sets with density fitting. Elements beyond Kr have scalar-relativistic core potentials, and lighter ones no relativity.", "search": "The learned potential OrbMol-v2 searched each molecule's shapes, conformers and spins. It sought the path from random guesses with the bonds half made, and by drawing the free molecules together, and followed each saddle down on both sides. Isomers of one complex are taken to interconvert freely.", "structures": "The lowest few forms of each molecule and the lowest path's saddles were relaxed in ωB97X-D3(BJ), in def2-TZVP with def2-SVP on C and H. So were that path's intermediates, and the reactants' complex and the deepest one where the potential binds them by over 34 kJ/mol, in one whole spin. That functional also gave the harmonic vibrations (by finite differences), the dipoles, the Mayer bond orders and the Hirshfeld charges, whose free atoms are spherical, spin-restricted Hartree–Fock ones.", "energies": "Single points on those structures in def2-TZVPD, with no counterpoise correction. ωB97M-V is the main method, and each molecule has the spin that is lowest in it. Open shells are unrestricted, and so is a singlet saddle, pair's complex or molecule with a partly filled d shell, where ωB97X-D3(BJ) finds that lower. Those states were tested for stability only in that functional, from which the others start. The d⁰ molecules of Cr, Ru and Os were tested too, unless a doubt says otherwise, but are taken as open shells only where all four functionals prefer that by 8 kJ/mol or more, since exact exchange favours it. Other singlet molecules are restricted and untested. r²SCAN has no exact exchange, and usually puts barriers too low. Spin–orbit coupling is left out, but for the levels of free O, OH and halogen atoms, which are from separate first-order PBE0 runs in our DFT code.", "CCSD(T)": "On restricted Hartree–Fock orbitals with a frozen core, in def2-TZVPP, plus MP2's change on going to def2-QZVPP. It isn't extrapolated to a complete basis. Transition metals' outer s and p shells, and the d shells of Ga to Br and In to I, are correlated in these valence bases with no counterpoise correction, which overbinds their saddles and complexes (by up to 26 kJ/mol, or 39%, in a few tests in MP2).", "thermal_terms": "Ideal gases at 1 bar, of rigid rotors with unscaled harmonic vibrations, each in one conformer. The entropy of modes under about 100 cm⁻¹ is damped by Grimme's formula. All the methods share these terms.", "rates": "Transition-state theory from the free reactants over each saddle, with Eckart's tunnelling. That is in series with their meeting, as hard spheres 5 Å across, and with the products' parting, by detailed balance with such a meeting (or for a single product, with its falling apart at kT/h). They're forward rates, in the limit of high pressure, with any complex in a steady state. An error of 10 kJ/mol changes one eightfold at 300 °C. The shared entropies' error can be tenfold too, and isn't in the spread."}, "known_errors": ["Against measurements on small molecules, ωB97M-V missed three of our five marks. Its reaction enthalpies are off by 7 kJ/mol on average (8%) in 27 cases with no transition metal, which passed, and by 20 (24%) in 14 with one, which missed. Its 16 rates of abstraction are off threefold on average, which passed. Its 12 other rates are off twentyfold, and their changes between like cases by 106%, which missed. The worst are its only two of transition metals: Ti(NMe2)4 with NH3 is ten million times too slow, for no known reason, and Fe(CO)4 with H2, which changes spin, 20,000 times too fast. Its 20 activation energies are off by 7 kJ/mol (42%), which missed. In that order CCSD(T), which lacks that Ti case, is off by 6%, 16%, elevenfold, eightfold and 21%. Four more cases have no calculated rate. Nearly all the rates are of silanes and germanes, and none is of Mo, W, Ru, Rh or Ir, nor of an exchange between centres, a silylation, an addition to an oxo or a transfer of O.", "In 47 random cases with a rate, most of them small, a separate search from other random starts gave one over ten times higher in 1 (2%), by 300,000 times, and over ten times lower in 2.", "DFT refines only the potential's lowest saddle for a stage, unless that fails. "], "molecules": {"ZnCl2": {"spin": "singlet", "reacting_bonds": ["Zn–Cl 2.08 Å, order 1.10"], "charges_e": ["Zn +0.56"], "dipole_D": 0.03, "symmetry_number": 2}, "SiH2Cl2": {"spin": "singlet", "reacting_bonds": ["H–Si 1.47 Å, order 0.94"], "dipole_D": 1.23, "symmetry_number": 2}, "Zn(SiHCl2)Cl": {"spin": "singlet", "reacting_bonds": ["Zn–Si 2.34 Å, order 0.92"], "charges_e": ["Zn +0.44"], "dipole_D": 1.42, "symmetry_number": 1}, "HCl": {"spin": "singlet", "reacting_bonds": ["H–Cl 1.28 Å, order 0.99"], "dipole_D": 1.26, "symmetry_number": 1}}, "reaction_enthalpy_at_298_K_kJ_mol": {"ωB97M-V": 92.2, "PW6B95-D3(BJ)": 89.4, "PBE0-D3(BJ)": 84.2, "r²SCAN-D4": 90.2, "CCSD(T)": 97.9, "range": "13.7 kJ/mol, 15% of their mean size", "signs": "agree"}, "of_which_zero_point_kJ_mol": -5.5, "reaction_entropy_at_298_K_J_mol_K": 5.5, "ωB97M-V_reaction_free_energy_at_1_bar_kJ_mol": {"100 °C": 90.5, "200 °C": 90.4, "300 °C": 90.3, "400 °C": 90.2}, "paths": [{"whole_spin": "singlet", "tries": 240, "path": "The lowest found. A lower one may exist.", "stages": [{"saddle_between": "the reactants' complex and the products' complex, by descents in DFT", "imaginary_mode_cm-1": "1126i", "enthalpy_over_the_free_reactants_at_298_K_kJ_mol": {"ωB97M-V": 176.6, "PW6B95-D3(BJ)": 162.9, "PBE0-D3(BJ)": 146.9, "r²SCAN-D4": 142.5, "CCSD(T)": 171.8, "range": "34.1 kJ/mol, 21% of their mean size", "signs": "agree"}, "of_which_zero_point_kJ_mol": -7.9, "entropy_at_298_K_J_mol_K": -127.5, "parting": ["Zn–Cl 2.36 Å, order 0.59", "H–Si 1.91 Å, order 0.27"], "forming": ["Zn–Si 2.55 Å, order 0.57", "H–Cl 1.58 Å, order 0.40"], "other_bonds_between_the_two": ["Zn–H 1.75 Å, order 0.21"], "charge_on_the_first_reactants_atoms_e": 0.01, "structure_Å": "Zn 0.00 0.00 0.00; Cl 1.43 1.02 1.15; Cl -2.12 0.55 -0.89; Cl -1.69 -3.54 -0.41; Si -0.15 -2.34 -1.02; H 1.10 -2.89 -0.45; H -1.25 -0.77 -0.95; Cl 0.02 -2.38 -3.05"}]}], "rates": {"°C": [100, 200, 300, 400], "log10_rate_constant_cm3_per_molecule_and_s": {"ωB97M-V": [-37.5, -32.4, -29.0, -26.5], "PW6B95-D3(BJ)": [-35.6, -30.9, -27.7, -25.5], "PBE0-D3(BJ)": [-33.4, -29.1, -26.3, -24.2], "r²SCAN-D4": [-32.7, -28.6, -25.9, -23.9], "CCSD(T)": [-36.8, -31.8, -28.5, -26.2], "range": [4.8, 3.8, 3.1, 2.6]}, "ωB97M-V_log10_chance_per_collision": [-28.0, -22.9, -19.5, -17.1], "ωB97M-V_limited_at_300_°C_by": "a saddle", "ωB97M-V_tunnelling_factor_at_the_highest_saddle": [2.5, 1.7, 1.4, 1.3]}, "run_times": ["search over shapes, conformers and spins, with the learned potential OrbMol-v2, 4 runs (2 to 6 atoms): 10 to 25 s each on 4 vCPUs (AMD EPYC, Intel Xeon).", "ωB97X-D3(BJ) relaxations and vibrations, and single points in four functionals, in PySCF, 3 runs (2 to 5 atoms): 8 to 66 s each on 4 vCPUs (AMD EPYC, Intel Xeon).", "ωB97X-D3(BJ) relaxations and vibrations, and single points in four functionals, in PySCF (6 atoms): 206 s on 8 vCPUs (AMD EPYC).", "search for a reaction's path, with the learned potential OrbMol-v2, 2 runs (8 atoms): 233 to 284 s each on 16 vCPUs (AMD EPYC).", "ωB97X-D3(BJ) saddle search and vibrations, and single points in four functionals, in PySCF (8 atoms): 2,021 s on 8 vCPUs (Intel Xeon).", "CCSD(T) in a triple-zeta basis, and MP2 in that and a quadruple-zeta one, in PySCF (8 atoms): 845 s on 16 vCPUs (AMD EPYC).", "CCSD(T) in a triple-zeta basis, and MP2 in that and a quadruple-zeta one, in PySCF, 3 runs (2 to 5 atoms): 4 to 117 s each on 4 vCPUs (AMD EPYC, Intel Xeon).", "CCSD(T) in a triple-zeta basis, and MP2 in that and a quadruple-zeta one, in PySCF (6 atoms): 676 s on 8 vCPUs (Intel Xeon)."]}